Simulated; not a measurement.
{"subject": "a clean grain boundary", "material": "TiSi2 (C54)", "boundary": "(311) twin boundary", "method": "Plane-wave PAW DFT in our DFT code, at 0 K, without vibrations or spin–orbit coupling. The cell is a periodic bicrystal of 96 atoms, with two equivalent boundaries about 13 Å apart. r²SCAN relaxed its atoms (to 0.01 eV/Å, from a shaken start in place of the program's test for saddles) and its third vector, with the other two held at r²SCAN's bulk lattice. The boundary's energy is the bicrystal's excess over the perfect crystal, on the same k-points in the plane. The work of separation is the energy to part one boundary into two faces in the same repeat, so it has no plastic work and no larger reconstruction. The faces are as the cut leaves them, and may keep part of the boundary. r²SCAN relaxed the faces on a coarser mesh, and their energy is on the bicrystal's. The values in PBEsol and RPBE are single points on r²SCAN's structures, scaled evenly to each method's own bulk volume. The bicrystal's mesh has 64 k-points, a Gaussian smearing of 0.15 eV is extrapolated to none, and the smooth cutoff's middle is 450 eV in r²SCAN, 450 eV in PBEsol and 450 eV in RPBE. The search for lower electronic states was on for these energies.", "search": "Potentials only proposed the structures. 2,786 trials, many with annealing, varied the grains' slide and the boundary's number of atoms, in repeats of up to 2 coincidence cells, at the crystal's own composition. Most ran on the learned potential NEP89, and the learned potential PET-MAD ranked the best. The first two searches, which were independent, ended on the same energy. r²SCAN relaxed 6 candidates, and this is the lowest that ended soundly, or the simplest within 0.003 J/m² plus 0.7% of it. The cut is the weakest that the potential found among 77 flat and wavy ones.", "lab_check": "Our energies of conducting compounds' boundaries have no lab check, as we found no usable measurement.", "our_tests": "These are of samples from all our crystals. Of 62 boundaries searched again, about three times as long and from other seeds, 4 fell by 3 to 5% in energy and no other by over 1%. In 30, grains 1.7 times as thick changed the energy by 1.3% on average (at most 6.5%), and the excess volume by 0.03 Å (10% of its mean). Relaxing 13 again, with no symmetry and the program's own tolerances and test for saddles, left 12 within 0.5%, while one grain of the other transformed. On six, VASP's r²SCAN was within 3% of our DFT code's in the work of separation, and in the energy within 4%, or 0.003 J/m² for a twin of 0.02.", "doubts": ["Its work of separation is an upper bound, as a larger repeat or a further search may find a weaker cut."], "geometry": {"relation": "The upper grain is the lower one turned by 180° about the boundary's normal.", "disorientation_deg": 30, "lower_grain's_directions": {"x": "[01-1]"}, "r²SCAN_lattice_constants_A": [4.779, 8.228, 8.521], "space_group": "Fddd", "in_series": ["twins by 180° about the boundary's normal"]}, "boundary_energy_J_m2": {"r²SCAN": 1.215, "PBEsol": 1.311, "RPBE": 1.145}, "work_of_separation_J_m2": {"r²SCAN": 2.75, "PBEsol": 3.11, "RPBE": 2.32}, "agreement": "The methods agree on the sign of the boundary's energy, and span 14% of r²SCAN's value. The methods agree on the sign of the work of separation, and span 29% of r²SCAN's value.", "r²SCAN_form": {"about": "A bond joins unlike atoms within 3.47 Å, so any between like atoms go uncounted. An atom is disturbed if its nearest shells, of twelve or more atoms, lie, as a root mean square, over a tenth of the shortest bond from their places in either grain. A hole's radius is the distance from its middle to the nearest nucleus. Counts are for one boundary.", "excess_volume_A3_per_A2": 0.2, "repeat_in_coincidence_cells": 1, "repeat's_area_A2": 54.5, "the_boundary's_plane_is": "a glide plane", "disturbed_atoms_per_nm2": 40.4, "net_bonds_missing_per_nm2": 11.0, "bonds_cut_in_separation_per_nm2": 25.7, "shortest_distances_A": {"bicrystal": {"Si–Si": 2.4, "Si–Ti": 2.47, "Ti–Ti": 3.13}, "bulk": {"Si–Si": 2.52, "Si–Ti": 2.55, "Ti–Ti": 3.19}}, "roomiest_hole's_radius_A": {"bicrystal": 2.06, "bulk": 1.74}}, "r²SCAN_sites": {"about": "The 12 most disturbed of the boundary's unlike sites, and then the bulk's.", "columns": ["element", "height_over_the_boundary_A", "in_each_repeat", "bonds", "shortest_bond_A", "mean_bond_A", "voronoi_volume_A3", "bader_charge_e"], "rows": [["Si", 0.4, 2, 3, 2.53, 2.64, 16.1, -0.58], ["Si", 0.68, 2, 5, 2.47, 2.54, 12.6, -0.92], ["Si", 1.89, 2, 4, 2.54, 2.59, 13.8, -0.54], ["Ti", 1.0, 2, 9, 2.5, 2.74, 16.2, 1.25], ["Si", 1.16, 2, 4, 2.57, 2.67, 15.4, -0.57], ["Ti", 0.6, 2, 10, 2.47, 2.7, 14.6, 1.25], ["Ti", 2.17, 2, 9, 2.51, 2.68, 15.0, 1.22], ["Si", 1.62, 2, 6, 2.58, 2.82, 13.6, -0.58], ["Ti", 2.66, 2, 9, 2.51, 2.62, 13.9, 1.22], ["Si", 2.04, 2, 5, 2.5, 2.69, 14.8, -0.63], ["Si", 3.11, 2, 5, 2.51, 2.66, 14.4, -0.7], ["Si", 2.84, 2, 5, 2.55, 2.73, 13.6, -0.55], ["Ti", "bulk", null, 10, 2.55, 2.67, 14.0, 1.25], ["Si", "bulk", null, 5, 2.55, 2.67, 13.9, -0.62]]}, "r²SCAN_other_forms": [{"repeat_in_coincidence_cells": 2, "boundary_energy_J_m2": 1.34, "excess_volume_A3_per_A2": 0.16}, {"repeat_in_coincidence_cells": 1, "boundary_energy_J_m2": 1.373, "excess_volume_A3_per_A2": 0.18}], "r²SCAN_structure": {"about": "The relaxed bicrystal, in Cartesian Å. One boundary lies at z = 12.51, and the other at about 0.", "cell": [[5.923, 0.0, 0.0], [2.65, 9.195, 0.0], [0.0, 0.0, 25.017]], "atoms": ["Si 2.86 8.23 0.40", "Ti 2.84 4.71 0.60", "Si 0.97 2.91 0.68", "Ti 2.95 1.34 1.00", "Si 4.76 6.47 1.16", "Si 4.72 3.27 1.62", "Si 6.65 8.40 1.89", "Si 6.78 5.24 2.04", "Ti 5.90 1.04 2.17", "Ti 2.77 7.09 2.66", "Si 2.02 3.02 2.84", "Si 4.63 9.03 3.11", "Si 3.78 4.88 3.25", "Si 3.91 1.66 3.65", "Ti 5.70 6.79 3.72", "Ti 5.82 3.64 4.12", "Si 7.67 8.71 4.33", "Si 1.82 5.57 4.68", "Si 0.91 1.39 4.77", "Si 3.68 7.40 5.17", "Ti 2.86 3.32 5.30", "Ti 2.95 0.16 5.67", "Si 4.79 5.24 5.82", "Si 4.90 2.09 6.20", "Si 6.63 7.11 6.31", "Si 6.74 3.95 6.69", "Ti 2.66 9.04 6.84", "Ti 2.75 5.87 7.21", "Si 1.93 1.79 7.33", "Si 4.70 7.80 7.73", "Si 3.79 3.63 7.83", "Si 3.87 0.48 8.18", "Ti 5.71 5.56 8.39", "Ti 5.84 2.41 8.79", "Si 7.62 7.53 8.86", "Si 1.83 4.31 9.26", "Si 0.98 0.17 9.40", "Si 3.59 6.17 9.67", "Ti 2.84 2.10 9.85", "Ti 5.63 8.16 10.34", "Si 4.75 3.96 10.47", "Si 4.89 0.80 10.62", "Si 6.81 5.92 10.89", "Si 0.85 2.73 11.35", "Ti 2.66 7.85 11.50", "Si 4.64 6.29 11.83", "Ti 2.78 4.48 11.91", "Si 2.75 0.96 12.11", "Si 5.71 0.96 12.91", "Ti 5.74 4.48 13.11", "Si 7.60 6.29 13.19", "Ti 5.63 7.85 13.51", "Si 3.81 2.73 13.67", "Si 3.85 5.92 14.12", "Si 1.92 0.80 14.40", "Si 1.79 3.96 14.55", "Ti 2.67 8.16 14.68", "Ti 5.81 2.10 15.17", "Si 6.56 6.17 15.35", "Si 3.94 0.17 15.62", "Si 4.79 4.31 15.75", "Si 4.66 7.53 16.15", "Ti 2.87 2.41 16.23", "Ti 2.75 5.56 16.63", "Si 0.91 0.48 16.84", "Si 6.75 3.63 17.19", "Si 7.66 7.80 17.28", "Si 4.89 1.79 17.68", "Ti 5.71 5.87 17.81", "Ti 5.62 9.04 18.17", "Si 3.78 3.95 18.33", "Si 3.67 7.11 18.70", "Si 1.94 2.09 18.82", "Si 1.83 5.24 19.20", "Ti 5.91 0.16 19.35", "Ti 5.83 3.32 19.72", "Si 6.64 7.40 19.84", "Si 3.88 1.39 20.24", "Si 4.78 5.57 20.34", "Si 4.71 8.71 20.69", "Ti 2.86 3.64 20.89", "Ti 2.74 6.79 21.29", "Si 0.95 1.66 21.37", "Si 6.75 4.88 21.77", "Si 7.59 9.03 21.91", "Si 4.98 3.02 22.18", "Ti 5.73 7.09 22.36", "Ti 2.94 1.04 22.84", "Si 3.82 5.24 22.98", "Si 3.69 8.40 23.13", "Si 1.76 3.27 23.40", "Si 7.72 6.47 23.86", "Ti 5.91 1.34 24.01", "Si 3.94 2.91 24.34", "Ti 5.80 4.71 24.41", "Si 5.82 8.23 24.61"]}, "run_times": ["search for the boundary's low forms, on the learned potential NEP89 (in LAMMPS) and the learned potential PET-MAD, 4 runs: 1,032 to 1,415 s each on 16 vCPUs (AMD EPYC).", "r²SCAN relaxation of the bulk, in our DFT code (6 atoms): 95 s on 16 vCPUs (AMD EPYC).", "r²SCAN relaxation of one form of the boundary, with single points of it and of the perfect crystal, in our DFT code, 4 runs (96 to 108 atoms): 224 to 528 s each on 16 vCPUs (AMD EPYC, Intel Xeon).", "r²SCAN relaxation of one form of the boundary, with single points of it and of the perfect crystal, in our DFT code, 2 runs (192 atoms): 455 to 545 s each on 32 vCPUs (AMD EPYC).", "r²SCAN single points of the bicrystal and the perfect crystal, in our DFT code, 2 runs (96 atoms): 601 to 665 s each on 16 vCPUs (AMD EPYC, Intel Xeon).", "search for the weakest cut, on the learned potential PET-MAD (96 atoms): 118 s on 16 vCPUs (AMD EPYC).", "r²SCAN relaxation and single point of the cleaved cell, in our DFT code (96 atoms): 481 s on 32 vCPUs (AMD EPYC).", "PBEsol relaxation of the bulk, in our DFT code (6 atoms): 78 s on 16 vCPUs (AMD EPYC).", "PBEsol single points of the bicrystal and the perfect crystal, in our DFT code (96 atoms): 272 s on 16 vCPUs (AMD EPYC).", "PBEsol single point of the cleaved cell, in our DFT code (96 atoms): 202 s on 32 vCPUs (AMD EPYC).", "RPBE relaxation of the bulk, in our DFT code (6 atoms): 65 s on 16 vCPUs (AMD EPYC).", "RPBE single points of the bicrystal and the perfect crystal, in our DFT code (96 atoms): 293 s on 16 vCPUs (AMD EPYC).", "RPBE single point of the cleaved cell, in our DFT code (96 atoms): 212 s on 32 vCPUs (AMD EPYC).", "r²SCAN single points of the bicrystal and the perfect crystal, in our DFT code (192 atoms): 564 s on 32 vCPUs (AMD EPYC)."]}